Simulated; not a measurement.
{"material": "R-3c CaCO₃(10-14) on I-42d AgAlS₂(110)", "family": "junctions of semiconductors and insulators", "design": {"substrate": "AgAlS2", "film": "CaCO3", "fit": 1}, "method": "One abrupt interface between two stoichiometric slabs in vacuum, at 0 K, with the film strained to the substrate. Indices are on the axes of each space group's standard setting. Each crystal was relaxed beforehand in r²SCAN+rVV10 in VASP. The learned potential PET-MAD ranked its faces and endings, and with D3 chose the arrangement, and but for magnetic metals and some other magnets set the film's thinning and inner displacements and each slab's far face, which DFT holds as they are. r²SCAN+rVV10 in our DFT code (PAW, 480 eV, dipole correction) relaxed up to 6 Å on each side of the interface, and the same atoms of each slab alone, for up to three pairs of endings. The values are those of the pair with the highest work of separation less the cost of its two cuts, which is the potential's less what the bare slabs gain in DFT. Band edges are those of the unstrained bulk crystals in HSE06, plus any spin–orbit shift from r²SCAN in VASP, lined up by the atoms' potentials in each slab's middle, and followed to the interface along any field there.", "check_against_measurements": {"summary": "The valence offsets were compared with published measurements on 103 pairs, whatever face was measured, and the conduction offsets on 40, many of them derived from measured gaps. They were 0.91 and 0.93 eV off (root mean square). Half of the valence offsets were within 0.38 eV, but 19 missed by over 1 eV, and the worst by 3.9 eV. Sorted afterwards, those with a face that is said to be made neutral by a partly filled plane, or with a warning of a field, did no better than predicting no change, and those with a gap of over 6 eV were about 1.2 eV off. The work and the dipole are unchecked. About a fifth of the library was added after this comparison: most of its magnets, ordered alloys and semimetals, every crystal of over 24 atoms, and those with Pr, Nd or a noble gas.", "properties": {"valence offset": {"bar": "missed, with a mean error in a change of 0.92 eV, against a bar of 0.35 and 1.76 for predicting no change", "least_change_taken_as_resolved": "0.95 eV"}, "conduction offset": {"bar": "missed, with a mean error in a change of 0.70 eV, against a bar of 0.35 and 1.42 for predicting no change", "least_change_taken_as_resolved": "0.95 eV"}}}, "known_limit": "Our DFT code often warns that a k-mesh, which is shifted off Γ, lacks the crystal's symmetry. For 107 bulk crystals with that warning, the HSE06 gaps were within 0.1 eV of VASP's. Its effect on the slabs is untested.", "warnings": ["Nothing tests how far the two crystals would react in time, or whether this interface could be grown. Other faces, endings or oxygen contents can give very different values."], "substrate": {"formula": "AgAlS2", "space_group": "I-42d", "lattice_lengths_A": [5.707, 5.707, 10.278], "face": "(110)", "cells_in_the_ending": 1, "outer_planes_before_relaxing": "AgAlS, S at 0.4 Å, AgAlS at 2.1 Å, S at 2.4 Å", "on_the_relaxed_bare_face": "each element's outermost atom lies at a depth of 0.0 Å for S, 1.0 Å for Ag and 1.0 Å for Al", "hse06_gap_eV": 3.19, "r2scan_rvv10_gap_without_spin_orbit_coupling_eV": 2.51, "spin_orbit_coupling_included": true, "bare_ionisation_energy_eV": 6.93, "bare_electron_affinity_eV": 3.73}, "film": {"formula": "CaCO3", "space_group": "R-3c", "lattice_lengths_A": [5.006, 5.006, 16.782], "face": "(10-14)", "cells_in_the_ending": 1, "outer_planes_before_relaxing": "O₂, Ca₂C₂O₂ at 0.8 Å, O₂ at 1.6 Å", "on_the_relaxed_bare_face": "each element's outermost atom lies at a depth of 0.0 Å for O, 0.7 Å for C and 0.7 Å for Ca", "note": "The lattice lengths are the unstrained crystal's, and the bare levels the strained film's.", "hse06_gap_eV": 7.13, "r2scan_rvv10_gap_without_spin_orbit_coupling_eV": 5.76, "spin_orbit_coupling_included": false, "bare_ionisation_energy_eV": 7.43, "bare_electron_affinity_eV": 0.3}, "fit": "2 cells of CaCO₃(10-14) on 2 of AgAlS₂(110), with [20-2-1] along [1-10], in 83.0 Å² and 192 atoms; the film is strained by +2.6% and +0.3% in the plane and −0.5% along its normal", "values": {"valence_offset_eV": -1.89, "conduction_offset_eV": 2.05, "work_of_separation_J_per_m2": 1.02, "shortest_distance_across_A": 1.81, "interface_dipole_eV": -1.38, "alignment": "straddling (type I), with the lower conduction edge in AgAlS₂ and the higher valence edge in AgAlS₂"}, "standard_errors": {}, "definitions": {"valence_offset_eV": "The film's valence edge less the substrate's.", "conduction_offset_eV": "The film's conduction edge less the substrate's.", "work_of_separation_J_per_m2": "The energy to part the interface into two relaxed slabs, with the film still strained.", "shortest_distance_across_A": "The shortest distance between an atom of the substrate and one of the film.", "interface_dipole_eV": "How far joining raises the film's levels against the substrate's, from where a common vacuum level puts them."}, "search": ["the learned potential PET-MAD, with D3's dispersion, relaxed 32 placings, and has a work of separation of 1.00 J/m² for this one", "AgAlS₂ ends, before relaxing and in one cell of its face, in AgAlS, S at 0.4 Å, AgAlS at 2.1 Å, S at 2.4 Å", "CaCO₃ ends, before relaxing and in one cell of its face, in O₂, Ca₂C₂O₂ at 0.8 Å, O₂ at 1.6 Å"], "other_endings": [], "bonding": "shortest distance across 1.81 Å (O–Al, the film's atom first); contacts within 1.17 times their covalent radii and 0.7 Å of both atoms' shortest: O–Al 2.4 per nm² at 1.81–1.84 Å, Ca–S 4.8 per nm² at 2.72–2.99 Å, Ca–Ag 1.2 per nm² at 3.54 Å", "structure": {"cell_A": [[4.985, 6.348, 0.0], [-8.083, 6.348, 0.0], [0.0, 0.0, 48.0]], "symbols": "S Ag Al S S Ag Al S S Ag Al S S Ag Al S S Ag Al S S Ag Al S S Ag Al S S Ag Al S S Ag Al S S Ag Al S S Ag Al S S Ag Al S S Ag Al S S Ag Al S S Ag Al S S Ag Al S S Ag Al S S Ag Al S O O Ca Ca C C O O O O O O Ca Ca C C O O O O O O Ca Ca C C O O O O O O Ca Ca C C O O O O O O Ca Ca C C O O O O O O Ca Ca C C O O O O O O Ca Ca C C O O O O O O Ca Ca C C O O O O O O Ca Ca C C O O O O O O Ca Ca C C O O O O O O Ca Ca C C O O O O O O Ca Ca C C O O O O", "substrate_atoms": 72, "positions_from_the_learned_potential_A": [[-3.44, 10.18, 6.52], [-2.85, 12.34, 7.5], [-5.12, 9.35, 7.56], [-5.63, 7.22, 7.18], [1.52, 4.04, 8.9], [-1.02, 3.28, 8.82], [1.73, 6.29, 9.04], [-2.69, 7.07, 9.29], [-5.92, 6.97, 10.9], [-5.58, 9.49, 11.09], [-8.08, 6.35, 11.08], [-3.21, 10.44, 11.22], [-2.45, 7.28, 12.91], [1.72, 6.35, 13.09], [-2.32, 9.52, 13.09], [1.37, 3.83, 13.27], [-3.44, 10.18, 14.93], [0.0, 0.0, 15.11], [2.49, 3.17, 15.11], [-5.72, 7.28, 15.29], [1.59, 4.11, 16.95], [-0.77, 3.17, 17.13], [1.72, 6.35, 17.13], [-2.67, 7.0, 17.3], [-5.92, 7.0, 18.97], [-5.5, 9.51, 19.12], [-8.06, 6.35, 19.14], [-3.15, 10.45, 19.37], [-2.51, 7.27, 20.98], [-4.9, 6.37, 21.22], [-0.75, 3.19, 21.16], [1.39, 3.83, 21.28], [-3.48, 10.07, 23.09], [-2.96, 12.52, 22.88], [2.4, 3.07, 23.13], [-5.79, 7.25, 23.38], [-1.9, 3.83, 6.52], [-1.3, 5.99, 7.5], [-3.57, 3.0, 7.56], [0.91, 7.22, 7.18], [-5.01, 4.04, 8.9], [-2.57, 9.62, 8.82], [-4.81, 6.29, 9.04], [3.84, 7.07, 9.29], [0.61, 6.97, 10.9], [0.96, 9.49, 11.09], [-1.54, 6.35, 11.08], [-1.66, 4.1, 11.22], [-0.9, 0.93, 12.91], [-4.82, 6.35, 13.09], [-0.77, 3.17, 13.09], [-0.18, 10.18, 13.27], [-1.89, 3.83, 14.93], [-1.55, 6.35, 15.11], [0.94, 9.52, 15.11], [0.82, 7.28, 15.29], [-4.94, 4.11, 16.95], [-2.32, 9.52, 17.13], [-4.82, 6.35, 17.13], [3.87, 7.0, 17.3], [0.55, 7.09, 18.9], [-4.12, 3.28, 19.28], [-1.56, 6.35, 19.15], [-1.7, 4.11, 19.32], [-0.94, 0.96, 20.92], [1.69, 6.34, 20.97], [-2.3, 9.5, 21.25], [-0.17, 10.16, 21.57], [-1.81, 3.76, 23.06], [-1.34, 6.27, 22.96], [1.1, 9.18, 23.19], [1.02, 7.0, 23.27], [-4.17, 9.5, 41.48], [-1.4, 2.2, 41.48], [0.79, 2.1, 40.74], [3.3, 5.25, 40.73], [-2.47, 2.04, 40.82], [-0.03, 5.25, 40.82], [-7.5, 6.05, 40.89], [1.02, 4.49, 40.89], [2.39, 7.34, 40.04], [-5.05, 8.06, 40.04], [0.07, 2.2, 38.56], [3.58, 4.58, 38.55], [1.79, 7.49, 37.81], [-0.71, 4.32, 37.81], [2.57, 4.33, 37.8], [0.07, 1.15, 37.79], [1.55, 5.11, 37.8], [-7.01, 6.7, 37.79], [-5.49, 9.64, 37.04], [-0.95, 0.93, 37.04], [-2.93, 10.88, 35.57], [-0.38, 3.69, 35.58], [1.89, 3.47, 34.8], [4.38, 6.64, 34.8], [-1.37, 3.46, 34.8], [1.11, 6.66, 34.81], [-6.4, 7.45, 34.77], [2.1, 5.84, 34.83], [-1.38, 2.41, 34.03], [-3.93, 9.59, 34.02], [1.2, 3.66, 32.57], [4.69, 6.0, 32.58], [-2.06, 2.6, 31.8], [0.43, 5.77, 31.8], [3.7, 5.76, 31.8], [1.2, 2.61, 31.81], [2.71, 6.58, 31.77], [-5.89, 8.14, 31.83], [3.7, 4.71, 31.04], [0.21, 2.37, 31.02], [-6.8, 5.97, 29.57], [0.78, 5.13, 29.55], [3.0, 4.83, 28.79], [0.5, 1.74, 28.8], [-0.28, 4.91, 28.85], [2.25, 8.08, 28.76], [-5.31, 8.81, 28.8], [3.21, 7.23, 28.66], [-0.33, 3.88, 28.08], [-2.82, 11.03, 28.07], [1.85, 4.89, 26.55], [-7.18, 7.44, 26.52], [-0.81, 4.28, 25.83], [1.78, 7.2, 25.91], [-0.26, 0.97, 25.98], [2.31, 4.04, 25.72], [-1.07, 1.98, 25.93], [-4.74, 9.68, 25.95], [4.31, 6.19, 25.53], [1.65, 3.89, 24.59], [-0.13, 6.33, 41.48], [-5.44, 5.37, 41.48], [-3.25, 5.27, 40.74], [-0.74, 8.43, 40.73], [-6.51, 5.21, 40.82], [-4.07, 8.43, 40.82], [-3.46, 2.88, 40.89], [-3.02, 7.67, 40.89], [-1.66, 10.51, 40.04], [-1.01, 4.88, 40.04], [-3.97, 5.37, 38.56], [-0.46, 7.75, 38.55], [-2.25, 10.67, 37.81], [-4.76, 7.5, 37.81], [-1.47, 7.5, 37.8], [-3.97, 4.33, 37.79], [-2.5, 8.28, 37.8], [-2.97, 3.53, 37.79], [-1.45, 6.46, 37.04], [-4.99, 4.11, 37.04], [1.11, 7.7, 35.57], [-4.42, 6.87, 35.58], [-2.15, 6.65, 34.8], [0.34, 9.82, 34.8], [-5.41, 6.63, 34.8], [-2.93, 9.83, 34.81], [-2.36, 4.27, 34.77], [-1.94, 9.02, 34.83], [-5.42, 5.59, 34.03], [0.12, 6.42, 34.02], [-2.84, 6.83, 32.57], [0.65, 9.17, 32.58], [-6.1, 5.77, 31.8], [-3.61, 8.95, 31.8], [-0.34, 8.93, 31.8], [-2.84, 5.78, 31.81], [-1.33, 9.75, 31.77], [-1.85, 4.97, 31.83], [-0.34, 7.89, 31.04], [-3.84, 5.55, 31.02], [-2.66, 2.72, 29.57], [-3.27, 8.35, 29.58], [-1.04, 8.09, 28.78], [-3.49, 4.84, 28.84], [-4.27, 8.05, 28.84], [-1.8, 11.28, 28.82], [-1.28, 5.72, 28.91], [-0.79, 10.49, 28.81], [-4.22, 6.98, 28.12], [1.21, 7.96, 28.02], [-1.84, 8.43, 26.56], [-3.15, 4.31, 26.5], [-4.82, 7.27, 25.92], [-2.5, 10.56, 25.83], [-4.18, 4.16, 25.77], [-1.68, 7.31, 25.92], [-5.2, 4.92, 25.85], [-0.61, 6.62, 26.13], [0.77, 9.49, 24.94], [-2.59, 6.88, 25.14]], "relaxed_positions_A": [[-3.44, 10.18, 6.52], [-2.85, 12.34, 7.5], [-5.12, 9.35, 7.56], [-5.63, 7.22, 7.18], [1.52, 4.04, 8.9], [-1.02, 3.28, 8.82], [1.73, 6.29, 9.04], [-2.69, 7.07, 9.29], [-5.92, 6.97, 10.9], [-5.58, 9.49, 11.09], [-8.08, 6.35, 11.08], [-3.21, 10.44, 11.22], [-2.45, 7.28, 12.91], [1.72, 6.35, 13.09], [-2.32, 9.52, 13.09], [1.37, 3.83, 13.27], [-3.44, 10.18, 14.93], [0.0, 0.0, 15.11], [2.49, 3.17, 15.11], [-5.72, 7.28, 15.29], [1.59, 4.11, 16.95], [-0.77, 3.17, 17.13], [1.72, 6.35, 17.13], [-2.67, 7.0, 17.3], [-5.91, 6.99, 18.98], [-5.48, 9.51, 19.09], [-8.06, 6.35, 19.13], [-3.14, 10.45, 19.38], [-2.52, 7.26, 20.97], [-4.9, 6.35, 21.24], [-0.75, 3.17, 21.16], [1.39, 3.8, 21.27], [-3.48, 10.05, 23.11], [-2.96, 12.49, 22.85], [2.39, 3.05, 23.13], [-5.81, 7.23, 23.41], [-1.9, 3.83, 6.52], [-1.3, 5.99, 7.5], [-3.57, 3.0, 7.56], [0.91, 7.22, 7.18], [-5.01, 4.04, 8.9], [-2.57, 9.62, 8.82], [-4.81, 6.29, 9.04], [3.84, 7.07, 9.29], [0.61, 6.97, 10.9], [0.96, 9.49, 11.09], [-1.54, 6.35, 11.08], [-1.66, 4.1, 11.22], [-0.9, 0.93, 12.91], [-4.82, 6.35, 13.09], [-0.77, 3.17, 13.09], [-0.18, 10.18, 13.27], [-1.89, 3.83, 14.93], [-1.55, 6.35, 15.11], [0.94, 9.52, 15.11], [0.82, 7.28, 15.29], [-4.94, 4.11, 16.95], [-2.32, 9.52, 17.13], [-4.82, 6.35, 17.13], [3.87, 7.0, 17.3], [0.55, 7.09, 18.91], [-4.12, 3.29, 19.28], [-1.57, 6.35, 19.15], [-1.7, 4.11, 19.33], [-0.96, 0.94, 20.92], [1.66, 6.33, 20.99], [-2.31, 9.49, 21.26], [-0.17, 10.14, 21.58], [-1.81, 3.73, 23.07], [-1.3, 6.23, 22.89], [1.08, 9.16, 23.2], [1.03, 6.97, 23.32], [-4.12, 9.53, 41.45], [-1.35, 2.22, 41.44], [0.84, 2.13, 40.7], [3.35, 5.28, 40.69], [-2.42, 2.06, 40.78], [0.02, 5.28, 40.78], [-7.45, 6.08, 40.85], [1.07, 4.52, 40.86], [2.44, 7.36, 40.01], [-5.0, 8.08, 40.01], [0.12, 2.22, 38.52], [3.63, 4.61, 38.51], [1.84, 7.52, 37.77], [-0.66, 4.35, 37.78], [2.62, 4.35, 37.76], [0.12, 1.18, 37.76], [1.6, 5.13, 37.77], [-6.96, 6.73, 37.76], [-5.44, 9.66, 37.0], [-0.9, 0.96, 37.0], [-2.88, 10.9, 35.53], [-0.33, 3.72, 35.54], [1.94, 3.5, 34.77], [4.43, 6.67, 34.76], [-1.32, 3.48, 34.76], [1.16, 6.68, 34.77], [-6.35, 7.47, 34.73], [2.15, 5.87, 34.79], [-1.33, 2.44, 34.0], [-3.88, 9.62, 33.99], [1.25, 3.68, 32.53], [4.74, 6.02, 32.55], [-2.01, 2.63, 31.77], [0.48, 5.8, 31.77], [3.75, 5.78, 31.76], [1.25, 2.64, 31.77], [2.76, 6.6, 31.74], [-5.84, 8.17, 31.79], [3.75, 4.74, 31.0], [0.26, 2.4, 30.99], [-6.77, 5.98, 29.56], [0.82, 5.14, 29.53], [3.03, 4.82, 28.75], [0.52, 1.74, 28.76], [-0.25, 4.91, 28.84], [2.29, 8.1, 28.75], [-5.28, 8.8, 28.81], [3.24, 7.23, 28.63], [-0.31, 3.88, 28.07], [-2.8, 11.03, 28.07], [1.82, 4.92, 26.54], [-7.12, 7.38, 26.52], [-0.76, 4.35, 25.8], [1.87, 7.23, 25.93], [-0.23, 0.98, 26.0], [2.31, 4.05, 25.73], [-0.97, 2.03, 25.96], [-4.74, 9.72, 26.0], [4.26, 6.22, 25.59], [1.66, 3.87, 24.6], [-0.08, 6.35, 41.45], [-5.39, 5.4, 41.44], [-3.2, 5.3, 40.7], [-0.69, 8.45, 40.69], [-6.46, 5.24, 40.78], [-4.02, 8.45, 40.78], [-3.4, 2.91, 40.85], [-2.97, 7.69, 40.86], [-1.61, 10.54, 40.01], [-0.96, 4.91, 40.01], [-3.92, 5.4, 38.52], [-0.41, 7.78, 38.51], [-2.2, 10.69, 37.77], [-4.71, 7.52, 37.78], [-1.42, 7.52, 37.76], [-3.92, 4.35, 37.76], [-2.44, 8.31, 37.77], [-2.92, 3.55, 37.76], [-1.4, 6.49, 37.0], [-4.94, 4.13, 37.0], [1.16, 7.73, 35.53], [-4.37, 6.89, 35.54], [-2.1, 6.67, 34.77], [0.39, 9.84, 34.76], [-5.36, 6.66, 34.76], [-2.88, 9.86, 34.77], [-2.31, 4.3, 34.73], [-1.89, 9.04, 34.79], [-5.37, 5.61, 34.0], [0.17, 6.45, 33.99], [-2.79, 6.86, 32.53], [0.7, 9.2, 32.55], [-6.05, 5.8, 31.77], [-3.56, 8.97, 31.77], [-0.29, 8.96, 31.76], [-2.79, 5.81, 31.77], [-1.28, 9.78, 31.74], [-1.8, 5.0, 31.79], [-0.29, 7.91, 31.0], [-3.79, 5.57, 30.99], [-2.58, 2.74, 29.57], [-3.23, 8.37, 29.56], [-1.02, 8.07, 28.71], [-3.47, 4.83, 28.81], [-4.24, 8.05, 28.84], [-1.78, 11.28, 28.81], [-1.26, 5.71, 28.93], [-0.76, 10.48, 28.81], [-4.19, 6.97, 28.13], [1.24, 8.0, 28.03], [-1.93, 8.45, 26.51], [-3.11, 4.26, 26.5], [-4.74, 7.28, 25.92], [-2.47, 10.62, 25.82], [-4.15, 4.15, 25.79], [-1.68, 7.3, 25.94], [-5.15, 4.93, 25.89], [-0.57, 6.69, 26.24], [0.75, 9.48, 24.95], [-2.53, 6.77, 25.16]], "largest_force_eV_per_A": 0.212}, "notes_on_the_results": {"warnings": ["In the slab of CaCO₃, the elements' potentials have shifted from the bulk's by amounts that differ by 0.31 eV, and their mean places its edges."]}, "run_times": ["structure search with the learned potential PET-MAD and D3 (192 atoms): 1,064 s on 16 vCPUs (AMD EPYC).", "r²SCAN+rVV10 potentials and edges of a bulk crystal in our DFT code, 2 runs (8 to 10 atoms): 5 to 12 s each on 16 vCPUs (AMD EPYC, Intel Xeon).", "HSE06 band edges of a bulk crystal in our DFT code, 2 runs (8 to 10 atoms): 6 to 9 s each on 16 vCPUs (AMD EPYC).", "r²SCAN+rVV10 relaxation of a slab in our DFT code, 3 runs (72 to 192 atoms): 57 to 769 s each on 16 vCPUs (AMD EPYC, Intel Xeon).", "r²SCAN+rVV10 single point of a slab in our DFT code, 3 runs (72 to 192 atoms): 29 to 170 s each on 16 vCPUs (AMD EPYC, Intel Xeon)."]}